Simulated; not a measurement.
{"material": "P6₃/mmc Ti₂AlN(0001) on F-43m InP(110)", "family": "metals on semiconductors and insulators", "design": {"substrate": "InP", "film": "Ti2AlN", "fit": 1}, "method": "One abrupt interface between two stoichiometric slabs in vacuum, at 0 K, with the film strained to the substrate. Indices are on the axes of each space group's standard setting. Each crystal was relaxed beforehand in r²SCAN+rVV10 in VASP. The learned potential PET-MAD ranked its faces and endings, and with D3 chose the arrangement, and but for magnetic metals and some other magnets set the film's thinning and inner displacements and each slab's far face, which DFT holds as they are. r²SCAN+rVV10 in our DFT code (PAW, 480 eV, dipole correction) relaxed up to 6 Å on each side of the interface, and the same atoms of each slab alone, for up to three pairs of endings. The values are those of the pair with the highest work of separation less the cost of its two cuts, which is the potential's less what the bare slabs gain in DFT. Band edges are those of the unstrained bulk crystals in HSE06, plus any spin–orbit shift from r²SCAN in VASP, lined up by the atoms' potentials in each slab's middle, and followed to the interface along any field there.", "check_against_measurements": {"summary": "The barriers were compared with published measurements on 249 pairs, whatever face was measured and with a pair's two barriers related by its measured gap, and were 0.45 eV off for electrons and 0.53 for holes (root mean square), with the largest misses on wide gaps. Their differences between two substrates under one metal beat predicting none, though for electrons only narrowly without the gaps of over 5 eV, but those between two metals on one substrate didn't: they were 0.44 eV off against 0.38, though 70% of those measured at 0.2 eV or more had the right sign. The works were compared with those of 62 pairs, mostly from liquid drops on ceramics or glass and then raised by 28% (the median by which the solid metals' calculated surface energies exceed their liquids' measured surface tensions), and were 0.76 J/m² too high on average, most of all on nitrides, SiC and diamond, and their differences were worse than predicting none (1.04 against 0.54 J/m²). The dipole is unchecked. Where two metals' barriers were calculated to differ by 0.65 eV or more, the measured difference was typically a third of that, so a ranking of metals is the calculation's, and may not hold in real contacts. The 25 electron barriers that were calculated at 0.6 eV or less, with 1.5 eV or more for holes, were 0.5 eV too low on average. About a fifth of the library was added after this comparison: most of its magnets, ordered alloys and semimetals, every crystal of over 24 atoms, and those with Pr, Nd or a noble gas. Eleven electron barriers with those metals, seven of them Cr's, were then 0.77 eV off, or 0.43 without Cr on BN, which was 2.2 eV too low. Three more were stopped unfinished.", "properties": {"electron barrier": {"bar": "missed, with an error in a change of substrate of 0.63 eV, against a bar of 0.40 and 1.31 for predicting no change", "least_change_taken_as_resolved": "0.65 eV"}, "hole barrier": {"bar": "missed, with an error in a change of substrate of 0.80 eV, against a bar of 0.40 and 1.71 for predicting no change", "least_change_taken_as_resolved": "0.8 eV"}}, "failed": {"a barrier's change between two metals on one substrate": "an error of 0.44 eV, against a bar of 0.40 and 0.38 for predicting no change", "work of separation": "an error in a change of 1.04 J/m², against a bar of 0.45 and 0.54 for predicting no change"}}, "known_limit": "Against measurements of liquid metals on crystals with a gap, this method's works of separation did worse than predicting no change. They are those of ideal, clean faces, and can be many times the measured ones, above all on diamond, SiC and nitrides. Our DFT code often warns that a k-mesh, which is shifted off Γ, lacks the crystal's symmetry. For 107 bulk crystals with that warning, the HSE06 gaps were within 0.1 eV of VASP's. Its effect on the slabs is untested.", "warnings": ["Nothing tests how far the two crystals would react in time, or whether this interface could be grown. Other faces, endings or oxygen contents can give very different values."], "caution": "Some of these results are doubtful; see the notes after them.", "substrate": {"formula": "InP", "space_group": "F-43m", "lattice_lengths_A": [5.886, 5.886, 5.886], "face": "(110)", "cells_in_the_ending": 1, "outer_planes_before_relaxing": "InP, InP at 2.1 Å", "on_the_relaxed_bare_face": "each element's outermost atom lies at a depth of 0.0 Å for P and 0.7 Å for In", "hse06_gap_eV": 1.38, "r2scan_rvv10_gap_without_spin_orbit_coupling_eV": 1.06, "spin_orbit_coupling_included": true, "bare_ionisation_energy_eV": 5.61, "bare_electron_affinity_eV": 4.23}, "film": {"formula": "Ti2AlN", "space_group": "P6_3/mmc", "lattice_lengths_A": [2.975, 2.975, 13.605], "face": "(0001)", "cells_in_the_ending": 1, "outer_planes_before_relaxing": "Ti, N at 1.2 Å, Ti at 2.3 Å", "on_the_relaxed_bare_face": "each element's outermost atom lies at a depth of 0.0 Å for Ti, 1.1 Å for N and 4.5 Å for Al", "note": "The lattice lengths are the unstrained crystal's, and the bare levels the strained film's.", "bare_work_function_eV": 4.87}, "fit": "16 cells of Ti₂AlN(0001) on 5 of InP(110), with [11-20] along [001], in 122.5 Å² and 238 atoms; the film is strained by +1.0% and −1.1% in the plane and +0.1% along its normal", "values": {"electron_barrier_eV": 0.02, "hole_barrier_eV": 1.36, "work_of_separation_J_per_m2": 3.02, "shortest_distance_across_A": 2.34, "interface_dipole_eV": 0.62}, "standard_errors": {"electron_barrier_eV": 0.2, "hole_barrier_eV": 0.2, "interface_dipole_eV": 0.2}, "definitions": {"electron_barrier_eV": "The substrate's conduction edge less the Fermi level.", "hole_barrier_eV": "The Fermi level less the substrate's valence edge.", "work_of_separation_J_per_m2": "The energy to part the interface into two relaxed slabs, with the film still strained.", "shortest_distance_across_A": "The shortest distance between an atom of the substrate and one of the film.", "interface_dipole_eV": "How far joining raises the film's levels against the substrate's, from where a common vacuum level puts them.", "standard_errors": "Rough allowances for tied endings, a field in a slab, charge in r²SCAN's bands or a semimetal's gap on the k-mesh. They aren't statistical, and leave out the method's own error."}, "search": ["the learned potential PET-MAD, with D3's dispersion, relaxed 32 placings of 2 pairs of endings, and has a work of separation of 3.26 J/m² for this one", "InP ends, before relaxing and in one cell of its face, in InP, InP at 2.1 Å", "Ti₂AlN ends, before relaxing and in one cell of its face, in Ti, N at 1.2 Å, Ti at 2.3 Å"], "other_endings": [], "bonding": "shortest distance across 2.34 Å (Ti–P, the film's atom first); contacts within 1.17 times their covalent radii and 0.7 Å of both atoms' shortest: Ti–P 12.2 per nm² at 2.34–3.03 Å, Ti–In 9.0 per nm² at 2.63–3.26 Å", "structure": {"cell_A": [[0.0, 5.886, 0.0], [-20.81, 0.0, 0.0], [0.0, 0.0, 48.0]], "symbols": "In P In P In P In P In P In P In P In P In P In P In P In P In P In P In P In P In P In P In P In P In P In P In P In P In P In P In P In P In P In P In P In P In P In P In P In P In P In P In P In P In P In P In P In P In P In P In P In P In P In P In P In P In P In P In P Al Ti N Ti Al Ti N Ti Al Ti N Ti Al Ti N Ti Al Ti N Ti Al Ti N Ti Al Ti N Ti Al Ti N Ti Al Ti N Ti Al Ti N Ti Al Ti N Ti Al Ti N Ti Al Ti N Ti Al Ti N Ti Al Ti N Ti Al Ti N Ti Al Ti N Ti Al Ti N Ti Al Ti N Ti Al Ti N Ti Al Ti N Ti Al Ti N Ti Al Ti N Ti Al Ti N Ti Al Ti N Ti Al Ti N Ti Al Ti N Ti Al Ti N Ti Al Ti N Ti Al Ti N Ti Al Ti N Ti Al Ti N Ti", "substrate_atoms": 110, "positions_from_the_learned_potential_A": [[-16.65, 5.47, 7.35], [-14.57, 4.23, 6.69], [-14.56, 2.93, 8.91], [-16.65, 1.47, 9.01], [-16.65, 5.87, 11.1], [-14.57, 4.38, 11.04], [-14.57, 2.94, 13.15], [-16.65, 1.47, 13.15], [-16.65, 0.0, 15.23], [-14.57, 4.41, 15.23], [-14.57, 2.94, 17.31], [-16.65, 1.47, 17.31], [-16.65, 0.0, 19.39], [-14.57, 4.41, 19.39], [-14.57, 2.94, 21.47], [-16.65, 1.47, 21.47], [-16.67, 5.8, 23.47], [-14.59, 4.35, 23.63], [-14.57, 2.78, 25.66], [-16.72, 1.45, 25.46], [-16.77, 0.52, 27.75], [-14.59, 3.02, 28.21], [-12.49, 5.47, 7.35], [-10.41, 4.23, 6.69], [-10.4, 2.93, 8.91], [-12.48, 1.47, 9.01], [-12.48, 5.87, 11.1], [-10.4, 4.38, 11.04], [-10.41, 2.94, 13.15], [-12.49, 1.47, 13.15], [-12.49, 0.0, 15.23], [-10.41, 4.41, 15.23], [-10.41, 2.94, 17.31], [-12.49, 1.47, 17.31], [-12.49, 0.0, 19.39], [-10.41, 4.41, 19.39], [-10.41, 2.94, 21.47], [-12.49, 1.47, 21.47], [-12.52, 5.78, 23.44], [-10.38, 4.44, 23.55], [-10.42, 2.91, 25.54], [-12.46, 1.39, 25.43], [-12.06, 0.57, 27.76], [-10.65, 2.97, 28.13], [-8.33, 5.47, 7.35], [-6.24, 4.23, 6.69], [-6.24, 2.93, 8.91], [-8.32, 1.47, 9.01], [-8.32, 5.87, 11.1], [-6.24, 4.38, 11.04], [-6.24, 2.94, 13.15], [-8.32, 1.47, 13.15], [-8.32, 0.0, 15.23], [-6.24, 4.41, 15.23], [-6.24, 2.94, 17.31], [-8.32, 1.47, 17.31], [-8.32, 0.0, 19.39], [-6.24, 4.41, 19.39], [-6.24, 2.94, 21.47], [-8.32, 1.47, 21.47], [-8.27, 5.85, 23.49], [-6.2, 4.41, 23.61], [-6.3, 3.08, 25.8], [-8.3, 1.52, 25.47], [-8.57, 0.6, 27.73], [-6.64, 4.08, 28.16], [-4.16, 5.47, 7.35], [-2.08, 4.23, 6.69], [-2.08, 2.93, 8.91], [-4.16, 1.47, 9.01], [-4.16, 5.87, 11.1], [-2.08, 4.38, 11.04], [-2.08, 2.94, 13.15], [-4.16, 1.47, 13.15], [-4.16, 0.0, 15.23], [-2.08, 4.41, 15.23], [-2.08, 2.94, 17.31], [-4.16, 1.47, 17.31], [-4.16, 0.0, 19.39], [-2.08, 4.41, 19.39], [-2.08, 2.94, 21.47], [-4.16, 1.47, 21.47], [-4.15, 0.04, 23.56], [-2.08, 4.43, 23.61], [-2.06, 3.03, 25.73], [-4.19, 1.6, 25.6], [-3.75, 0.54, 27.79], [-1.85, 4.17, 28.07], [-0.0, 5.47, 7.35], [-18.73, 4.23, 6.69], [-18.73, 2.93, 8.91], [-20.81, 1.47, 9.01], [-20.81, 5.87, 11.1], [-18.73, 4.38, 11.04], [-18.73, 2.94, 13.15], [0.0, 1.47, 13.15], [0.0, 0.0, 15.23], [-18.73, 4.41, 15.23], [-18.73, 2.94, 17.31], [0.0, 1.47, 17.31], [0.0, 0.0, 19.39], [-18.73, 4.41, 19.39], [-18.73, 2.94, 21.47], [0.0, 1.47, 21.47], [-0.01, 0.01, 23.52], [-18.77, 4.4, 23.58], [-18.73, 3.01, 25.7], [-20.8, 1.49, 25.6], [-20.62, 0.22, 27.74], [-18.69, 4.12, 28.03], [-14.54, 5.74, 41.31], [-15.43, 1.32, 39.08], [-16.3, 5.74, 37.91], [-14.57, 5.74, 36.75], [-15.44, 1.33, 34.54], [-14.59, 5.75, 32.33], [-16.33, 5.76, 31.19], [-15.4, 1.35, 29.99], [-11.94, 4.26, 41.31], [-12.83, 5.74, 39.08], [-13.7, 4.27, 37.91], [-11.97, 4.27, 36.75], [-12.84, 5.74, 34.54], [-11.98, 4.26, 32.34], [-13.72, 4.24, 31.18], [-12.83, 5.73, 30.16], [-14.54, 2.79, 41.31], [-15.43, 4.27, 39.08], [-16.3, 2.8, 37.91], [-14.57, 2.8, 36.75], [-15.44, 4.27, 34.54], [-14.57, 2.8, 32.31], [-16.31, 2.81, 31.12], [-15.43, 4.31, 30.01], [-11.94, 1.32, 41.31], [-12.83, 2.8, 39.08], [-13.7, 1.33, 37.91], [-11.97, 1.33, 36.75], [-12.84, 2.8, 34.54], [-11.97, 1.35, 32.34], [-13.69, 1.35, 31.17], [-12.79, 2.79, 29.91], [-9.34, 5.74, 41.31], [-10.23, 1.32, 39.08], [-11.1, 5.74, 37.91], [-9.37, 5.74, 36.75], [-10.24, 1.33, 34.54], [-9.37, 5.73, 32.32], [-11.11, 5.75, 31.22], [-10.22, 1.31, 29.99], [-6.74, 4.26, 41.31], [-7.63, 5.74, 39.08], [-8.5, 4.27, 37.91], [-6.77, 4.27, 36.75], [-7.64, 5.74, 34.54], [-6.76, 4.26, 32.32], [-8.5, 4.24, 31.14], [-7.59, 5.7, 30.05], [-9.34, 2.79, 41.31], [-10.23, 4.27, 39.08], [-11.1, 2.8, 37.91], [-9.37, 2.8, 36.75], [-10.24, 4.27, 34.54], [-9.36, 2.79, 32.32], [-11.08, 2.81, 31.19], [-10.25, 4.31, 30.02], [-6.74, 1.32, 41.31], [-7.63, 2.8, 39.08], [-8.5, 1.33, 37.91], [-6.77, 1.33, 36.75], [-7.64, 2.8, 34.54], [-6.76, 1.32, 32.32], [-8.5, 1.31, 31.2], [-7.61, 2.76, 29.98], [-4.14, 5.74, 41.31], [-5.03, 1.32, 39.08], [-5.9, 5.74, 37.91], [-4.17, 5.74, 36.75], [-5.04, 1.33, 34.54], [-4.16, 5.72, 32.33], [-5.86, 5.73, 31.17], [-5.0, 1.35, 30.09], [-1.54, 4.26, 41.31], [-2.42, 5.74, 39.08], [-3.3, 4.27, 37.91], [-1.56, 4.27, 36.75], [-2.44, 5.74, 34.54], [-1.56, 4.27, 32.33], [-3.27, 4.26, 31.16], [-2.39, 5.74, 30.02], [-4.14, 2.79, 41.31], [-5.03, 4.27, 39.08], [-5.9, 2.8, 37.91], [-4.17, 2.8, 36.75], [-5.04, 4.27, 34.54], [-4.17, 2.81, 32.32], [-5.91, 2.81, 31.17], [-5.0, 4.28, 29.97], [-1.54, 1.32, 41.31], [-2.42, 2.8, 39.08], [-3.3, 1.33, 37.91], [-1.56, 1.33, 36.75], [-2.44, 2.8, 34.54], [-1.58, 1.33, 32.35], [-3.3, 1.31, 31.22], [-2.42, 2.77, 29.99], [-19.74, 5.74, 41.31], [-20.63, 1.32, 39.08], [-0.69, 5.74, 37.91], [-19.77, 5.74, 36.75], [-20.65, 1.33, 34.54], [-19.77, 5.72, 32.34], [-0.68, 5.73, 31.2], [-20.64, 1.34, 30.19], [-17.14, 4.26, 41.31], [-18.03, 5.74, 39.08], [-18.9, 4.27, 37.91], [-17.17, 4.27, 36.75], [-18.05, 5.74, 34.54], [-17.17, 4.26, 32.31], [-18.91, 4.26, 31.19], [-18.07, 5.72, 30.01], [-19.74, 2.79, 41.31], [-20.63, 4.27, 39.08], [-0.69, 2.8, 37.91], [-19.77, 2.8, 36.75], [-20.65, 4.27, 34.54], [-19.77, 2.81, 32.34], [-0.71, 2.82, 31.19], [-20.63, 4.26, 29.9], [-17.14, 1.32, 41.31], [-18.03, 2.8, 39.08], [-18.9, 1.33, 37.91], [-17.17, 1.33, 36.75], [-18.05, 2.8, 34.54], [-17.18, 1.34, 32.31], [-18.9, 1.32, 31.2], [-18.07, 2.78, 29.98]], "relaxed_positions_A": [[-16.65, 5.47, 7.35], [-14.57, 4.23, 6.69], [-14.56, 2.93, 8.91], [-16.65, 1.47, 9.01], [-16.65, 5.87, 11.1], [-14.57, 4.38, 11.04], [-14.57, 2.94, 13.15], [-16.65, 1.47, 13.15], [-16.65, 0.0, 15.23], [-14.57, 4.41, 15.23], [-14.57, 2.94, 17.31], [-16.65, 1.47, 17.31], [-16.65, 0.0, 19.39], [-14.57, 4.41, 19.39], [-14.57, 2.94, 21.47], [-16.65, 1.47, 21.47], [-16.65, 5.8, 23.48], [-14.57, 4.34, 23.61], [-14.54, 2.79, 25.67], [-16.66, 1.39, 25.5], [-16.5, 0.3, 27.73], [-14.61, 2.98, 28.22], [-12.49, 5.47, 7.35], [-10.41, 4.23, 6.69], [-10.4, 2.93, 8.91], [-12.48, 1.47, 9.01], [-12.48, 5.87, 11.1], [-10.4, 4.38, 11.04], [-10.41, 2.94, 13.15], [-12.49, 1.47, 13.15], [-12.49, 0.0, 15.23], [-10.41, 4.41, 15.23], [-10.41, 2.94, 17.31], [-12.49, 1.47, 17.31], [-12.49, 0.0, 19.39], [-10.41, 4.41, 19.39], [-10.41, 2.94, 21.47], [-12.49, 1.47, 21.47], [-12.5, 5.78, 23.46], [-10.36, 4.43, 23.54], [-10.38, 2.86, 25.52], [-12.43, 1.37, 25.47], [-12.02, 0.5, 27.77], [-10.44, 2.96, 28.12], [-8.33, 5.47, 7.35], [-6.24, 4.23, 6.69], [-6.24, 2.93, 8.91], [-8.32, 1.47, 9.01], [-8.32, 5.87, 11.1], [-6.24, 4.38, 11.04], [-6.24, 2.94, 13.15], [-8.32, 1.47, 13.15], [-8.32, 0.0, 15.23], [-6.24, 4.41, 15.23], [-6.24, 2.94, 17.31], [-8.32, 1.47, 17.31], [-8.32, 0.0, 19.39], [-6.24, 4.41, 19.39], [-6.24, 2.94, 21.47], [-8.32, 1.47, 21.47], [-8.24, 5.83, 23.49], [-6.17, 4.4, 23.6], [-6.27, 3.09, 25.84], [-8.25, 1.5, 25.46], [-8.58, 0.59, 27.74], [-6.69, 4.15, 28.16], [-4.16, 5.47, 7.35], [-2.08, 4.23, 6.69], [-2.08, 2.93, 8.91], [-4.16, 1.47, 9.01], [-4.16, 5.87, 11.1], [-2.08, 4.38, 11.04], [-2.08, 2.94, 13.15], [-4.16, 1.47, 13.15], [-4.16, 0.0, 15.23], [-2.08, 4.41, 15.23], [-2.08, 2.94, 17.31], [-4.16, 1.47, 17.31], [-4.16, 0.0, 19.39], [-2.08, 4.41, 19.39], [-2.08, 2.94, 21.47], [-4.16, 1.47, 21.47], [-4.13, 0.04, 23.58], [-2.05, 4.44, 23.59], [-1.99, 3.07, 25.76], [-4.14, 1.64, 25.59], [-3.63, 0.65, 27.8], [-1.78, 4.19, 28.1], [-0.0, 5.47, 7.35], [-18.73, 4.23, 6.69], [-18.73, 2.93, 8.91], [-20.81, 1.47, 9.01], [-20.81, 5.87, 11.1], [-18.73, 4.38, 11.04], [-18.73, 2.94, 13.15], [0.0, 1.47, 13.15], [0.0, 0.0, 15.23], [-18.73, 4.41, 15.23], [-18.73, 2.94, 17.31], [0.0, 1.47, 17.31], [0.0, 0.0, 19.39], [-18.73, 4.41, 19.39], [-18.73, 2.94, 21.47], [0.0, 1.47, 21.47], [0.02, 0.01, 23.55], [-18.74, 4.39, 23.57], [-18.66, 2.96, 25.71], [-20.76, 1.49, 25.62], [-20.46, 0.24, 27.76], [-18.57, 4.13, 28.02], [-14.59, 5.74, 41.36], [-15.48, 1.33, 39.13], [-16.35, 5.75, 37.96], [-14.62, 5.75, 36.8], [-15.5, 1.33, 34.59], [-14.64, 5.76, 32.37], [-16.38, 5.77, 31.19], [-15.45, 1.37, 30.03], [-11.99, 4.27, 41.36], [-12.88, 5.74, 39.13], [-13.75, 4.27, 37.96], [-12.02, 4.28, 36.8], [-12.9, 5.75, 34.59], [-12.01, 4.27, 32.37], [-13.76, 4.26, 31.2], [-12.87, 5.74, 30.2], [-14.59, 2.8, 41.36], [-15.48, 4.27, 39.13], [-16.35, 2.8, 37.96], [-14.62, 2.8, 36.8], [-15.5, 4.28, 34.59], [-14.62, 2.82, 32.34], [-16.36, 2.83, 31.12], [-15.47, 4.32, 30.0], [-11.99, 1.33, 41.36], [-12.88, 2.8, 39.13], [-13.75, 1.33, 37.96], [-12.02, 1.33, 36.8], [-12.9, 2.8, 34.59], [-12.01, 1.37, 32.37], [-13.74, 1.36, 31.18], [-12.85, 2.82, 29.96], [-9.39, 5.74, 41.36], [-10.28, 1.33, 39.13], [-11.15, 5.75, 37.96], [-9.42, 5.75, 36.8], [-10.29, 1.33, 34.59], [-9.41, 5.74, 32.35], [-11.15, 5.78, 31.24], [-10.27, 1.34, 29.99], [-6.79, 4.27, 41.36], [-7.68, 5.74, 39.13], [-8.55, 4.27, 37.96], [-6.82, 4.28, 36.8], [-7.69, 5.75, 34.59], [-6.81, 4.26, 32.34], [-8.55, 4.25, 31.13], [-7.62, 5.72, 30.07], [-9.39, 2.8, 41.36], [-10.28, 4.27, 39.13], [-11.15, 2.8, 37.96], [-9.42, 2.8, 36.8], [-10.29, 4.28, 34.59], [-9.4, 2.8, 32.34], [-11.12, 2.82, 31.2], [-10.33, 4.33, 30.02], [-6.79, 1.33, 41.36], [-7.68, 2.8, 39.13], [-8.55, 1.33, 37.96], [-6.82, 1.33, 36.8], [-7.69, 2.8, 34.59], [-6.81, 1.33, 32.36], [-8.55, 1.31, 31.19], [-7.67, 2.77, 29.98], [-4.19, 5.74, 41.36], [-5.08, 1.33, 39.13], [-5.95, 5.75, 37.96], [-4.22, 5.75, 36.8], [-5.09, 1.33, 34.59], [-4.2, 5.72, 32.36], [-5.92, 5.73, 31.19], [-5.06, 1.34, 30.12], [-1.59, 4.27, 41.36], [-2.48, 5.74, 39.13], [-3.35, 4.27, 37.96], [-1.62, 4.28, 36.8], [-2.49, 5.75, 34.59], [-1.61, 4.28, 32.35], [-3.31, 4.26, 31.17], [-2.42, 5.73, 30.04], [-4.19, 2.8, 41.36], [-5.08, 4.27, 39.13], [-5.95, 2.8, 37.96], [-4.22, 2.8, 36.8], [-5.09, 4.28, 34.59], [-4.2, 2.81, 32.36], [-5.95, 2.81, 31.18], [-5.06, 4.26, 29.98], [-1.59, 1.33, 41.36], [-2.48, 2.8, 39.13], [-3.35, 1.33, 37.96], [-1.62, 1.33, 36.8], [-2.49, 2.8, 34.59], [-1.63, 1.34, 32.37], [-3.35, 1.3, 31.22], [-2.46, 2.77, 30.01], [-19.8, 5.74, 41.36], [-20.69, 1.33, 39.13], [-0.75, 5.75, 37.96], [-19.83, 5.75, 36.8], [-20.7, 1.33, 34.59], [-19.81, 5.72, 32.37], [-0.72, 5.73, 31.21], [-20.68, 1.36, 30.19], [-17.2, 4.27, 41.36], [-18.08, 5.74, 39.13], [-18.96, 4.27, 37.96], [-17.22, 4.28, 36.8], [-18.1, 5.75, 34.59], [-17.21, 4.28, 32.34], [-18.95, 4.26, 31.18], [-18.12, 5.75, 29.99], [-19.8, 2.8, 41.36], [-20.69, 4.27, 39.13], [-0.75, 2.8, 37.96], [-19.83, 2.8, 36.8], [-20.7, 4.28, 34.59], [-19.82, 2.82, 32.37], [-0.76, 2.84, 31.21], [-20.68, 4.25, 29.93], [-17.2, 1.33, 41.36], [-18.08, 2.8, 39.13], [-18.96, 1.33, 37.96], [-17.22, 1.33, 36.8], [-18.1, 2.8, 34.59], [-17.22, 1.35, 32.33], [-18.95, 1.32, 31.22], [-18.15, 2.77, 29.99]], "largest_force_eV_per_A": 0.073}, "notes_on_the_results": {"warnings": ["The Fermi level has reached r²SCAN's own conduction band, whose carriers hold it back, so the barriers are less sure. The edges are read just behind the relaxed atoms.", "The joined cell has rearranged, moving an atom of P in InP by 1.5 Å, and another search could end elsewhere.", "The crystals have begun to react or mix, and the values include that. These atoms have lost at least half of their shortest bonds to their own crystal, and are bonded to the other: 1 P of InP (from In to Ti)."]}, "run_times": ["structure search with the learned potential PET-MAD and D3 (238 atoms): 408 s on 16 vCPUs (Intel Xeon).", "r²SCAN+rVV10 potentials and edges of a bulk crystal in our DFT code (2 atoms): 13 s on 16 vCPUs (Intel Xeon).", "HSE06 band edges of a bulk crystal in our DFT code (2 atoms): 19 s on 16 vCPUs (Intel Xeon).", "r²SCAN+rVV10 relaxation of a slab in our DFT code (238 atoms): 883 s on 60 vCPUs (Intel Xeon).", "r²SCAN+rVV10 single point of a slab in our DFT code (238 atoms): 544 s on 60 vCPUs (Intel Xeon).", "r²SCAN+rVV10 relaxation of a slab in our DFT code, 2 runs (110 to 128 atoms): 249 to 394 s each on 16 vCPUs (Intel Xeon).", "r²SCAN+rVV10 single point of a slab in our DFT code, 2 runs (110 to 128 atoms): 38 to 230 s each on 16 vCPUs (Intel Xeon)."]}